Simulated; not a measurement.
{"series": "Paramagnetic pairs with an interstitial N in 4H-SiC, at the charge -1", "what_changes": "its partner (a small v is a vacancy)", "about": "These values are gathered from the members' own records, and the series may have further members that aren't given here. A pair of members is compared in the methods that have both. The methods disagree on it if two put it in opposite orders, each by more than any stated margin, and it's otherwise too close to tell if one is within that margin. Signs are counted likewise. A percentage is null where the mean size is within the margin. Agreement between methods doesn't show that they're right.", "quantities": [{"quantity": "the principal hyperfine coupling of ¹³C, for the shell and along the axis where it's largest in HSE06, in MHz", "methods_and_checks": ["These are calculated by DFT in VASP, in HSE06, a dielectric-dependent PBE0, r²SCAN and PBEsol, all at HSE06's static structure, with no spin–orbit coupling. Even in the hybrids, a small isotropic part can be off by tens of per cent or more for that reason, as each record's tests on radicals show. Each cell has one k-point. For the same spin density a coupling goes as 1/S. Against measured couplings, HSE06's median error in size was 7% for nuclei other than transition-metal guests' own, which passed our check, and 39% for those, which missed it: d³ and d⁵ ions were too small, and the d⁷ and d⁸ ions of Co, Ni and Cu too large."], "members": [{"member": "Cl_C, S = 1/2", "note": "on the hexagonal site of C", "HSE06": 63.4, "DD-PBE0": 60.8, "r²SCAN": 67.2, "PBEsol": 53.1}, {"member": "N_i, S = 1/2", "note": "never the lowest charge", "HSE06": 101.0, "DD-PBE0": 97.0, "r²SCAN": 106.0, "PBEsol": 90.5}], "agreement": {"margin": 1.0, "all methods": {"on_each_member's_sign": {"agree": 2, "disagree": 0}, "on_each_pair's_order": {"agree": 1, "disagree": 0}}, "DD-PBE0 against HSE06": {"on_each_member's_sign": {"agree": 2, "disagree": 0}, "on_each_pair's_order": {"agree": 1, "disagree": 0}, "mean_difference": -3.3, "mean_absolute_difference_as_percent_of_the_mean_size": 4.0, "mean_absolute_difference_in_changes_between_members_as_percent_of_their_mean_size": 3.7}, "r²SCAN against HSE06": {"on_each_member's_sign": {"agree": 2, "disagree": 0}, "on_each_pair's_order": {"agree": 1, "disagree": 0}, "mean_difference": 4.4, "mean_absolute_difference_as_percent_of_the_mean_size": 5.4, "mean_absolute_difference_in_changes_between_members_as_percent_of_their_mean_size": 3.2}, "PBEsol against HSE06": {"on_each_member's_sign": {"agree": 2, "disagree": 0}, "on_each_pair's_order": {"agree": 1, "disagree": 0}, "mean_difference": -10.4, "mean_absolute_difference_as_percent_of_the_mean_size": 12.7, "mean_absolute_difference_in_changes_between_members_as_percent_of_their_mean_size": 0.5}}}, {"quantity": "the principal hyperfine coupling of ²⁹Si, for the shell and along the axis where it's largest in HSE06, in MHz", "methods_and_checks": ["These are calculated by DFT in VASP, in HSE06, a dielectric-dependent PBE0, r²SCAN and PBEsol, all at HSE06's static structure, with no spin–orbit coupling. Even in the hybrids, a small isotropic part can be off by tens of per cent or more for that reason, as each record's tests on radicals show. Each cell has one k-point. For the same spin density a coupling goes as 1/S. Against measured couplings, HSE06's median error in size was 7% for nuclei other than transition-metal guests' own, which passed our check, and 39% for those, which missed it: d³ and d⁵ ions were too small, and the d⁷ and d⁸ ions of Co, Ni and Cu too large."], "members": [{"member": "Cl_C, S = 1/2", "note": "on the hexagonal site of C", "HSE06": -437.0, "DD-PBE0": -418.0, "r²SCAN": -424.0, "PBEsol": -376.0}, {"member": "N_i, S = 1/2", "note": "never the lowest charge", "HSE06": -150.0, "DD-PBE0": -151.0, "r²SCAN": -159.0, "PBEsol": -149.0}], "agreement": {"margin": 1.0, "all methods": {"on_each_member's_sign": {"agree": 2, "disagree": 0}, "on_each_pair's_order": {"agree": 1, "disagree": 0}}, "DD-PBE0 against HSE06": {"on_each_member's_sign": {"agree": 2, "disagree": 0}, "on_each_pair's_order": {"agree": 1, "disagree": 0}, "mean_difference": 9.0, "mean_absolute_difference_as_percent_of_the_mean_size": 3.4, "mean_absolute_difference_in_changes_between_members_as_percent_of_their_mean_size": 7.0}, "r²SCAN against HSE06": {"on_each_member's_sign": {"agree": 2, "disagree": 0}, "on_each_pair's_order": {"agree": 1, "disagree": 0}, "mean_difference": 2.0, "mean_absolute_difference_as_percent_of_the_mean_size": 3.7, "mean_absolute_difference_in_changes_between_members_as_percent_of_their_mean_size": 7.7}, "PBEsol against HSE06": {"on_each_member's_sign": {"agree": 2, "disagree": 0}, "on_each_pair's_order": {"agree": 1, "disagree": 0}, "mean_difference": 31.0, "mean_absolute_difference_as_percent_of_the_mean_size": 10.6, "mean_absolute_difference_in_changes_between_members_as_percent_of_their_mean_size": 20.9}}}]}